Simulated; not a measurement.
{"subject": "Diffusion of the Si vacancy along the (112)[1-10] symmetric tilt boundary of MoSi2 (C11b)", "series": ["Vacancies, alone or with a guest, diffusing along the (112)[1-10] symmetric tilt boundary of MoSi2 (C11b), in which the moving element changes", "Diffusion of the Si vacancy along grain boundaries of MoSi2 (C11b), in which the boundary changes"], "method": "Plane-wave PAW r²SCAN, at a cutoff of 450 eV, with no spin–orbit coupling, zero-point energy, tunnelling or entropy. The periodic cell has 168 sites and one defect, 9.1 Å from its images. Its size is fixed, as are the atoms at its second boundary, 14.1 Å away. The perfect crystal's cell has 81 sites, and meshes that are about as dense. A learned potential proposed the defect's forms and the hops between them, some of several atoms at once, within about 4.5 Å of the boundary. An optimiser of ours then relaxed on r²SCAN's forces the forms that might be lowest, and the forms and saddles of the lowest routes, aiming at 0.03 eV/Å, on 5 k-points and with a Gaussian smearing of 0.25 eV. Those runs had no spin. For some lesser hop it found only a path that stays under the route's top, and no saddle. Hops in which atoms pass from site to site in a ring round the cell, or that take an antisite about half its width from the rest of the defect, were left out. Each relaxed hop was traced from end to end, in steps that move no atom by more than about 1 Å, so a short one may have no points but its ends and its top. No frequencies were calculated. Each energy is a single point on 24 k-points, with a search for lower electronic states, extrapolated from a smearing of 0.15 eV. There the program solves a few k-points and interpolates to the rest, and the search's trials take a coarser mesh. The other methods are such single points on r²SCAN's deciding structures, on 24 k-points, scaled to their own volume of MoSi2: PBEsol (300 eV, lengths × 0.9978) and RPBE (300 eV, lengths × 1.0101). Lengths, charges and moments are r²SCAN's. A route is a chain of hops that carries the defect on without end, at least partly along the named direction, and its migration barrier is its highest point over that defect's lowest form. Either element could hop into the vacancy, making antisites near it (up to three in the search's starts), so the defect is any such group that lacks one Si atom, and it travels whole. Routes that need a second vacancy are left out. The clean boundary has the crystal's composition, and a strongly bound defect may mean that a real one doesn't. Each migration barrier counts from the lowest state in its own cell, so where the boundary binds the mover it can have a higher one than the crystal and still carry more.", "known_errors": "In random cases without a gap, a second search, twice as hard and on another potential, changed the easiest direction's value by 0.03 eV on average (2% of the mean value), and by over 0.1 eV in 4 of 32, and the other direction's by 0.02 eV on average (1% of the mean value), and by over 0.1 eV in 3 of 32. In tests, mostly of metals' grain boundaries, a new search in a cell of about twice the area changed the easiest direction's value by 0.15 eV on average (8% of the mean value), and by over 0.1 eV in 7 of 12, and the other direction's by 0.13 eV on average (6% of the mean value), and by over 0.1 eV in 3 of 11. One ordered boundary or interface at 0 K isn't a real one, which is more disordered and has many routes. In MoSi2 and WSi2 a defect's energy can converge slowly with the cell's size. So a weak binding's sign may differ at a lower coverage. For Si sites at this twin the two cells' errors mostly cancel, so the perfect crystal's usual cell is kept. ", "lab_check": "Too few measurements could be compared to pass or fail our migration barriers in conducting compounds. The mean error of r²SCAN was 1.56 eV for 3 loosely measured activation energies of guests in films of TiN (205% of their size, with all of ours too high). Such measurements disagree widely, and a film may have open gaps between its grains.", "clean_boundary": {"method": "r²SCAN", "crystal": "C11b", "disorientation_deg": 60.05, "energy_J_m2": 1.623, "excess_volume_A": 0.39, "work_of_separation_J_m2": 3.45, "roomiest_hole_radius_A": 2.3, "roomiest_hole_radius_in_the_bulk_A": 1.73, "repeat_in_coincidence_cells": 1, "found_by": "A search of 1,605 trials on interatomic potentials, ranked by the learned PET-MAD, varied the grains' slide, the boundary's number of atoms and its repeat, at the crystal's composition. r²SCAN relaxed the lowest candidates, and this is the lowest of those that ended soundly, or the simplest that ties with it."}, "in_the_perfect_crystal": [{"defect": "the Si vacancy", "searched": {"PET-MAD": {"starts": 283, "forms": 243, "paths": 24}, "r²SCAN": {"forms": 8, "paths": 1}}, "forms": [{"form": "A", "emptiest_Si_site_before_it_was_emptied": {"neighbours_A": {"Si": [2.58, 2.63, 2.63, 2.63, 2.63, 3.2, 3.2, 3.2, 3.2], "Mo": [2.6, 2.6, 2.6, 2.6, 2.62]}, "next_atom_beyond_those_A": 4.11, "Voronoi_volume_A3": 13.4}, "nearest_atom_to_that_site_now_A": 2.46, "over_the_lowest_form_eV": {"r²SCAN": 0.0}}, {"form": "B", "antisites": ["Mo on Si, 2.6 Å from the empty site"], "element_of_the_empty_site": "Mo", "emptiest_Mo_site_before_it_was_emptied": {"neighbours_A": {"Si": [2.6, 2.6, 2.6, 2.6, 2.6, 2.6, 2.6, 2.6, 2.62, 2.62], "Mo": [3.2, 3.2, 3.2, 3.2]}, "next_atom_beyond_those_A": 4.14, "Voronoi_volume_A3": 13.3}, "nearest_atom_to_that_site_now_A": 2.0, "over_the_lowest_form_eV": {"r²SCAN": 3.05}}, {"form": "C", "antisites": ["Si on Mo, 2.6 Å from the empty site"], "atoms_between_sites": ["Mo"], "element_of_the_empty_site": "Si", "emptiest_Si_site_before_it_was_emptied": {"neighbours_A": {"Si": [2.58, 2.63, 2.63, 2.63, 2.63, 3.2, 3.2, 3.2, 3.2], "Mo": [2.6, 2.6, 2.6, 2.6, 2.62]}, "next_atom_beyond_those_A": 4.11, "Voronoi_volume_A3": 13.4}, "nearest_atom_to_that_site_now_A": 1.92, "host_atoms_well_off_their_sites": 1, "over_the_lowest_form_eV": {"r²SCAN": 3.39}}, {"form": "D", "antisites": ["Si on Mo, 2.6 Å from the empty site"], "atoms_between_sites": ["Mo"], "element_of_the_empty_site": "Si", "emptiest_Si_site_before_it_was_emptied": {"neighbours_A": {"Si": [2.58, 2.63, 2.63, 2.63, 2.63, 3.2, 3.2, 3.2, 3.2], "Mo": [2.6, 2.6, 2.6, 2.6, 2.62]}, "next_atom_beyond_those_A": 4.11, "Voronoi_volume_A3": 13.4}, "nearest_atom_to_that_site_now_A": 1.8, "host_atoms_well_off_their_sites": 1, "over_the_lowest_form_eV": {"r²SCAN": 4.11}}, {"form": "E", "antisites": ["Si on Mo, 2.6 Å from the empty site"], "atoms_between_sites": ["Mo"], "element_of_the_empty_site": "Si", "emptiest_Si_site_before_it_was_emptied": {"neighbours_A": {"Si": [2.58, 2.63, 2.63, 2.63, 2.63, 3.2, 3.2, 3.2, 3.2], "Mo": [2.6, 2.6, 2.6, 2.6, 2.62]}, "next_atom_beyond_those_A": 4.11, "Voronoi_volume_A3": 13.4}, "nearest_atom_to_that_site_now_A": 1.94, "over_the_lowest_form_eV": {"r²SCAN": 4.12}}, {"form": "F", "antisites": ["Si on Mo, 2.6 Å from the empty site"], "atoms_between_sites": ["Mo"], "element_of_the_empty_site": "Si", "emptiest_Si_site_before_it_was_emptied": {"neighbours_A": {"Si": [2.58, 2.63, 2.63, 2.63, 2.63, 3.2, 3.2, 3.2, 3.2], "Mo": [2.6, 2.6, 2.6, 2.6, 2.62]}, "next_atom_beyond_those_A": 4.11, "Voronoi_volume_A3": 13.4}, "nearest_atom_to_that_site_now_A": 2.16, "over_the_lowest_form_eV": {"r²SCAN": 4.24}}, {"form": "G", "antisites": ["Mo on Si, 3.2 Å from the empty site", "Si on Mo, 2.6 Å from the empty site"], "element_of_the_empty_site": "Si", "emptiest_Si_site_before_it_was_emptied": {"neighbours_A": {"Si": [2.58, 2.63, 2.63, 2.63, 2.63, 3.2, 3.2, 3.2, 3.2], "Mo": [2.6, 2.6, 2.6, 2.6, 2.62]}, "next_atom_beyond_those_A": 4.11, "Voronoi_volume_A3": 13.4}, "nearest_atom_to_that_site_now_A": 2.5, "over_the_lowest_form_eV": {"r²SCAN": 4.43}}], "main_hops": [{"hop": 1, "between_forms": ["A", "A"], "atoms_that_move_A": [["Si", 2.36]], "Si_at_the_top": {"neighbours_A": {"Mo": [2.36, 2.36], "Si": [2.53, 2.53, 2.66, 2.66]}, "next_atom_beyond_those_A": 3.14, "Voronoi_volume_A3": 16.4, "Bader_charge_e": 0.08}, "top_over_its_two_ends_eV": {"r²SCAN": [0.58, 0.58]}, "top_over_the_lowest_form_eV": {"r²SCAN": 0.58}}], "lowest_route_in_any_direction": {"hops_in_a_repeat": 2, "repeat_A": 3.2, "highest_hop": 1, "migration_barrier_eV": {"r²SCAN": 0.58, "PBEsol": 0.59, "RPBE": 0.53}}}], "at_the_boundary": [{"defect": "the Si vacancy", "searched": {"PET-MAD": {"starts": 788, "forms": 268, "paths": 1391}, "r²SCAN": {"forms": 12, "paths": 14, "further_tops_looked_at": 69}}, "forms": [{"form": "A", "emptiest_Si_site_before_it_was_emptied": {"height_A": 1.13, "neighbours_A": {"Si": [2.26, 2.43, 2.61, 2.61, 2.98, 2.98], "Mo": [2.44, 2.56, 2.73, 2.73]}, "next_atom_beyond_those_A": 3.59, "Voronoi_volume_A3": 13.9}, "nearest_atom_to_that_site_now_A": 1.71, "over_the_lowest_form_eV": {"r²SCAN": 0.0}}, {"form": "B", "emptiest_Si_site_before_it_was_emptied": {"height_A": 1.13, "neighbours_A": {"Si": [2.26, 2.43, 2.61, 2.61, 2.98, 2.98], "Mo": [2.44, 2.56, 2.73, 2.73]}, "next_atom_beyond_those_A": 3.59, "Voronoi_volume_A3": 13.9}, "nearest_atom_to_that_site_now_A": 1.35, "host_atoms_well_off_their_sites": 3, "over_the_lowest_form_eV": {"r²SCAN": 0.1}}, {"form": "C", "emptiest_Si_site_before_it_was_emptied": {"height_A": 1.13, "neighbours_A": {"Si": [2.26, 2.43, 2.61, 2.61, 2.98, 2.98], "Mo": [2.44, 2.56, 2.73, 2.73]}, "next_atom_beyond_those_A": 3.59, "Voronoi_volume_A3": 13.9}, "nearest_atom_to_that_site_now_A": 1.62, "host_atoms_well_off_their_sites": 2, "over_the_lowest_form_eV": {"r²SCAN": 0.24}}, {"form": "D", "emptiest_Si_site_before_it_was_emptied": {"height_A": 1.13, "neighbours_A": {"Si": [2.26, 2.43, 2.61, 2.61, 2.98, 2.98], "Mo": [2.44, 2.56, 2.73, 2.73]}, "next_atom_beyond_those_A": 3.59, "Voronoi_volume_A3": 13.9}, "nearest_atom_to_that_site_now_A": 1.59, "host_atoms_well_off_their_sites": 5, "over_the_lowest_form_eV": {"r²SCAN": 0.59}}, {"form": "E", "emptiest_Si_site_before_it_was_emptied": {"height_A": 1.13, "neighbours_A": {"Si": [2.26, 2.43, 2.61, 2.61, 2.98, 2.98], "Mo": [2.44, 2.56, 2.73, 2.73]}, "next_atom_beyond_those_A": 3.59, "Voronoi_volume_A3": 13.9}, "nearest_atom_to_that_site_now_A": 1.77, "host_atoms_well_off_their_sites": 4, "over_the_lowest_form_eV": {"r²SCAN": 0.71}}, {"form": "F", "emptiest_Si_site_before_it_was_emptied": {"height_A": 1.13, "neighbours_A": {"Si": [2.26, 2.43, 2.61, 2.61, 2.98, 2.98], "Mo": [2.44, 2.56, 2.73, 2.73]}, "next_atom_beyond_those_A": 3.59, "Voronoi_volume_A3": 13.9}, "nearest_atom_to_that_site_now_A": 1.72, "host_atoms_well_off_their_sites": 4, "over_the_lowest_form_eV": {"r²SCAN": 0.96}}, {"form": "G", "emptiest_Si_site_before_it_was_emptied": {"height_A": 1.13, "neighbours_A": {"Si": [2.26, 2.43, 2.61, 2.61, 2.98, 2.98], "Mo": [2.44, 2.56, 2.73, 2.73]}, "next_atom_beyond_those_A": 3.59, "Voronoi_volume_A3": 13.9}, "nearest_atom_to_that_site_now_A": 1.56, "host_atoms_well_off_their_sites": 4, "over_the_lowest_form_eV": {"r²SCAN": 1.07}}], "main_hops": [{"hop": 1, "between_forms": ["D", "E"], "atoms_that_move_A": [["Si", 0.76]], "Si_at_the_top": {"height_A": 0.64, "neighbours_A": {"Mo": [2.5, 2.56, 2.7, 2.7], "Si": [2.52, 2.61, 2.78, 2.93, 2.94, 3.13]}, "next_atom_beyond_those_A": 3.25, "Voronoi_volume_A3": 16.2, "Bader_charge_e": -0.06}, "top": "Its higher end, as no barrier was found between the two.", "top_over_its_two_ends_eV": {"r²SCAN": [0.12, 0.0]}, "top_over_the_lowest_form_eV": {"r²SCAN": 0.71}}, {"hop": 2, "between_forms": ["A", "A"], "atoms_that_move_A": [["Si", 2.54], ["Si", 2.54]], "Si_at_the_top": {"height_A": 1.34, "neighbours_A": {"Si": [2.4, 2.48, 2.51, 2.62], "Mo": [2.41, 2.47, 2.83]}, "next_atom_beyond_those_A": 3.1, "Voronoi_volume_A3": 15.4, "Bader_charge_e": -0.15}, "top_over_its_two_ends_eV": {"r²SCAN": [1.18, 1.18]}, "top_over_the_lowest_form_eV": {"r²SCAN": 1.18}}, {"hop": 3, "between_forms": ["F", "G"], "atoms_that_move_A": [["Si", 2.33], ["Si", 1.43], ["Si", 1.16]], "Si_at_the_top": {"height_A": 0.02, "neighbours_A": {"Mo": [2.25, 2.26, 2.65, 2.65], "Si": [2.5, 2.78, 2.8, 2.8, 2.87, 2.87]}, "next_atom_beyond_those_A": 3.75, "Voronoi_volume_A3": 13.4, "Bader_charge_e": 0.02}, "top_over_its_two_ends_eV": {"r²SCAN": [0.31, 0.2]}, "top_over_the_lowest_form_eV": {"r²SCAN": 1.26}}, {"hop": 4, "between_forms": ["E", "C"], "atoms_that_move_A": [["Si", 1.73], ["Si", 1.54]], "Si_at_the_top": {"height_A": 1.33, "neighbours_A": {"Mo": [2.39, 2.49], "Si": [2.43, 2.48, 2.49, 2.56]}, "next_atom_beyond_those_A": 2.92, "Voronoi_volume_A3": 15.2, "Bader_charge_e": -0.15}, "top_over_its_two_ends_eV": {"r²SCAN": [0.59, 1.06]}, "top_over_the_lowest_form_eV": {"r²SCAN": 1.31}}, {"hop": 5, "between_forms": ["D", "G"], "atoms_that_move_A": [["Si", 2.0], ["Si", 1.18]], "Si_at_the_top": {"height_A": 0.01, "neighbours_A": {"Mo": [2.28, 2.29, 2.32, 2.33], "Si": [2.53]}, "next_atom_beyond_those_A": 2.99, "Voronoi_volume_A3": 14.2, "Bader_charge_e": 0.19}, "top_over_its_two_ends_eV": {"r²SCAN": [0.86, 0.38]}, "top_over_the_lowest_form_eV": {"r²SCAN": 1.45}}], "lowest_route_along_[1-10]": {"hops_in_a_repeat": 1, "repeat_A": {"[1-10]": 4.53, "[11-1]": 0.0}, "highest_hop": 2, "migration_barrier_eV": {"r²SCAN": 1.18, "PBEsol": 1.3, "RPBE": 1.12}}, "lowest_route_along_[11-1]": {"hops_in_a_repeat": 6, "repeat_A": {"[1-10]": 0.0, "[11-1]": 4.52}, "highest_hop": 5, "migration_barrier_eV": {"r²SCAN": 1.45, "PBEsol": 1.27, "RPBE": 1.22}}}], "result": {"in the perfect crystal": {"migration_barrier_eV": {"r²SCAN": 0.58, "PBEsol": 0.59, "RPBE": 0.53}}, "along [1-10]": {"migration_barrier_eV": {"r²SCAN": 1.18, "PBEsol": 1.3, "RPBE": 1.12}}, "along [11-1]": {"migration_barrier_eV": {"r²SCAN": 1.45, "PBEsol": 1.27, "RPBE": 1.22}}, "easiest_top_over_the_lowest_state_in_the_perfect_crystal_eV": {"r²SCAN": -0.27, "PBEsol": -0.37, "RPBE": -0.24}, "easiest_direction_less_the_perfect_crystal_eV": {"r²SCAN": 0.6, "PBEsol": 0.68, "RPBE": 0.59}, "with_the_segregation_energy_counted": {"about": "That difference plus the segregation energy is the change in the activation energy of the flux that this defect carries, while it's dilute and in equilibrium with the perfect crystal. A strongly bound one soon fills its sites, and then gains less. Another defect may carry more.", "easiest_direction_less_the_perfect_crystal_eV": {"r²SCAN": -0.85, "PBEsol": -0.96, "RPBE": -0.77}, "agreement": "The methods agree on the sign. In r²SCAN, PBEsol and RPBE that flux has a lower activation energy along the boundary. They span 0.19 eV, or 20% of the largest."}, "log10_rates": {"about": "The common logarithm of (kT/h) exp(−E/kT), per second, with that migration barrier as E. The prefactor is assumed, and entropies and correlation are left out, so it may be off by a few powers of ten. It's for a defect that is already there.", "at_100_C": {"easiest direction": {"r²SCAN": -3.0, "PBEsol": -4.3, "RPBE": -2.2, "spread": 2.1}, "perfect crystal": {"r²SCAN": 5.1, "PBEsol": 4.9, "RPBE": 5.7, "spread": 0.8}}, "at_400_C": {"easiest direction": {"r²SCAN": 4.3, "PBEsol": 3.6, "RPBE": 4.8, "spread": 1.2}, "perfect crystal": {"r²SCAN": 8.8, "PBEsol": 8.7, "RPBE": 9.2, "spread": 0.5}}}}, "structures": {"of": "the Si vacancy, at the boundary, relaxed in r²SCAN", "cell_A": [[9.056, 0.0, 0.0], [4.528, 9.0347, 0.0], [0.0, 0.0, 28.2001]], "boundary_at_z_A": 14.1, "symbols": "Mo Mo Mo Mo Si Si Si Si Si Si Si Si Si Si Si Si Si Si Si Si Mo Mo Mo Mo Mo Mo Mo Mo Mo Mo Mo Mo Mo Mo Mo Mo Mo Mo Mo Mo Mo Mo Mo Mo Mo Mo Mo Mo Mo Mo Mo Mo Mo Mo Mo Mo Mo Mo Mo Mo Mo Mo Mo Mo Mo Mo Mo Mo Mo Mo Mo Mo Si Si Si Si Si Si Si Si Si Si Si Si Si Si Si Si Si Si Si Si Si Si Si Si Si Si Si Si Si Si Si Si Si Si Si Si Si Si Si Si Si Si Si Si Si Si Si Si Si Si Si Si Si Si Si Si Si Si Si Si Si Si Si Si Si Si Si Si Si Si Si Si Si Si Si Si Si Si Si Si Si Si Si Si Si Si Si Si Si Si Si Si Si Si Si", "lowest_form_A": [[1.13, 0.52, 0.0], [5.66, 0.52, 0.0], [5.66, 5.03, 0.0], [10.19, 5.03, 0.0], [3.4, 4.01, 1.13], [1.13, 2.73, 1.34], [1.13, 2.73, 26.86], [3.4, 4.01, 27.07], [7.92, 4.01, 1.13], [5.66, 2.73, 1.34], [5.66, 2.73, 26.86], [7.92, 4.01, 27.07], [7.92, 8.53, 1.13], [5.66, 7.25, 1.34], [5.66, 7.25, 26.86], [7.92, 8.53, 27.07], [12.45, 8.53, 1.13], [10.19, 7.25, 1.34], [10.19, 7.25, 26.86], [12.45, 8.53, 27.07], [3.4, 1.69, 2.21], [1.13, 2.82, 4.11], [3.4, 3.96, 6.1], [1.13, 0.56, 8.06], [3.4, 1.69, 10.03], [1.13, 2.86, 11.92], [3.38, 3.96, 14.11], [1.13, 2.79, 16.23], [3.39, 1.68, 18.17], [1.13, 0.55, 20.15], [3.4, 3.94, 22.1], [1.13, 2.82, 24.1], [3.4, 1.69, 25.99], [7.92, 1.69, 2.21], [5.66, 2.82, 4.1], [7.92, 3.96, 6.1], [5.66, 0.56, 8.03], [7.92, 1.69, 10.03], [5.66, 2.81, 11.91], [7.94, 3.96, 14.11], [5.66, 2.8, 16.3], [7.93, 1.68, 18.17], [5.66, 0.55, 20.17], [7.92, 3.94, 22.1], [5.66, 2.82, 24.1], [7.92, 1.69, 25.99], [7.92, 6.21, 2.21], [5.66, 7.34, 4.1], [7.92, 8.47, 6.1], [5.66, 5.08, 8.03], [7.93, 6.21, 10.02], [5.66, 7.29, 11.92], [8.03, 8.47, 14.13], [5.66, 7.32, 16.23], [7.92, 6.19, 18.18], [5.66, 5.07, 20.17], [7.92, 8.46, 22.1], [5.66, 7.33, 24.1], [7.92, 6.21, 25.99], [12.45, 6.21, 2.21], [10.19, 7.34, 4.1], [12.45, 8.47, 6.1], [10.19, 5.08, 8.02], [12.45, 6.21, 10.02], [10.19, 7.32, 11.91], [12.35, 8.47, 14.13], [10.19, 7.3, 16.3], [12.45, 6.19, 18.18], [10.19, 5.07, 20.17], [12.45, 8.46, 22.1], [10.19, 7.33, 24.1], [12.45, 6.21, 25.99], [1.13, 0.56, 2.76], [3.4, 3.96, 3.57], [3.4, 1.7, 4.76], [1.13, 0.56, 5.45], [1.13, 2.83, 6.73], [3.39, 1.68, 7.43], [3.39, 3.96, 8.72], [1.13, 2.8, 9.4], [1.13, 0.57, 10.74], [3.4, 3.95, 11.38], [3.34, 1.73, 12.77], [1.13, 0.41, 14.68], [3.35, 1.72, 15.4], [3.4, 3.93, 16.81], [1.13, 0.55, 17.48], [1.13, 2.78, 18.79], [3.39, 3.95, 19.48], [3.39, 1.67, 20.77], [1.13, 2.82, 21.47], [1.13, 0.55, 22.75], [3.4, 1.69, 23.44], [3.4, 3.95, 24.63], [1.13, 0.56, 25.44], [5.66, 0.56, 2.76], [7.92, 3.96, 3.57], [7.92, 1.7, 4.76], [5.66, 0.55, 5.43], [5.66, 2.83, 6.73], [7.93, 1.68, 7.43], [7.93, 3.96, 8.72], [5.66, 2.82, 9.39], [5.66, 0.55, 10.57], [7.92, 3.95, 11.38], [7.98, 1.73, 12.77], [5.66, 0.49, 12.96], [5.66, 0.47, 15.23], [7.97, 1.72, 15.4], [7.92, 3.93, 16.81], [5.66, 0.54, 17.63], [5.66, 2.8, 18.82], [7.93, 3.95, 19.48], [7.92, 1.67, 20.77], [5.66, 2.82, 21.47], [5.66, 0.55, 22.77], [7.92, 1.69, 23.44], [7.92, 3.95, 24.63], [5.66, 0.56, 25.44], [5.66, 5.08, 2.76], [7.92, 8.48, 3.57], [7.92, 6.22, 4.76], [5.66, 5.07, 5.43], [5.66, 7.35, 6.74], [7.92, 6.21, 7.42], [7.92, 8.48, 8.74], [5.66, 7.35, 9.4], [5.66, 5.11, 10.58], [7.88, 8.49, 11.45], [7.92, 6.29, 12.77], [5.66, 5.0, 12.97], [5.66, 4.98, 15.22], [7.93, 6.27, 15.42], [7.92, 8.46, 16.8], [5.66, 5.08, 17.62], [5.66, 7.34, 18.79], [7.92, 8.47, 19.47], [7.92, 6.19, 20.78], [5.66, 7.34, 21.46], [5.66, 5.06, 22.77], [7.92, 6.21, 23.44], [7.92, 8.47, 24.63], [5.66, 5.07, 25.44], [10.19, 5.08, 2.76], [12.45, 8.48, 3.57], [12.45, 6.22, 4.76], [10.19, 5.07, 5.43], [10.19, 7.35, 6.73], [12.45, 6.21, 7.42], [12.46, 8.48, 8.74], [10.19, 7.33, 9.38], [10.19, 5.05, 10.57], [12.49, 8.49, 11.45], [12.45, 6.29, 12.77], [10.19, 5.02, 12.97], [10.19, 4.99, 15.22], [12.44, 6.27, 15.42], [12.46, 8.46, 16.8], [10.19, 5.05, 17.63], [10.19, 7.32, 18.83], [12.46, 8.47, 19.47], [12.45, 6.19, 20.78], [10.19, 7.34, 21.48], [10.19, 5.06, 22.77], [12.45, 6.21, 23.44], [12.45, 8.47, 24.63], [10.19, 5.07, 25.44]], "top_of_the_easiest_route_A": [[1.13, 0.52, 0.0], [5.66, 0.52, 0.0], [5.66, 5.03, 0.0], [10.19, 5.03, 0.0], [3.4, 4.01, 1.13], [1.13, 2.73, 1.34], [1.13, 2.73, 26.86], [3.4, 4.01, 27.07], [7.92, 4.01, 1.13], [5.66, 2.73, 1.34], [5.66, 2.73, 26.86], [7.92, 4.01, 27.07], [7.92, 8.53, 1.13], [5.66, 7.25, 1.34], [5.66, 7.25, 26.86], [7.92, 8.53, 27.07], [12.45, 8.53, 1.13], [10.19, 7.25, 1.34], [10.19, 7.25, 26.86], [12.45, 8.53, 27.07], [3.4, 1.7, 2.2], [1.13, 2.83, 4.1], [3.4, 3.96, 6.1], [1.13, 0.58, 8.04], [3.4, 1.71, 10.0], [1.19, 2.88, 11.88], [3.4, 3.97, 14.11], [1.14, 2.77, 16.27], [3.4, 1.66, 18.18], [1.13, 0.54, 20.16], [3.4, 3.93, 22.1], [1.13, 2.81, 24.1], [3.4, 1.69, 26.0], [7.92, 1.7, 2.21], [5.66, 2.83, 4.1], [7.92, 3.96, 6.1], [5.66, 0.58, 8.04], [7.92, 1.69, 10.04], [5.6, 2.88, 11.88], [7.92, 3.99, 14.15], [5.65, 2.77, 16.27], [7.92, 1.66, 18.18], [5.66, 0.54, 20.16], [7.92, 3.93, 22.1], [5.66, 2.81, 24.1], [7.92, 1.69, 26.0], [7.92, 6.21, 2.21], [5.66, 7.35, 4.1], [7.92, 8.48, 6.1], [5.66, 5.1, 8.02], [7.92, 6.23, 10.04], [5.64, 7.36, 11.94], [7.92, 8.44, 14.18], [5.66, 7.29, 16.29], [7.92, 6.17, 18.2], [5.66, 5.05, 20.18], [7.92, 8.45, 22.1], [5.66, 7.33, 24.1], [7.92, 6.21, 25.99], [12.45, 6.21, 2.2], [10.19, 7.35, 4.1], [12.45, 8.48, 6.1], [10.18, 5.1, 8.02], [12.45, 6.22, 9.99], [10.21, 7.36, 11.94], [12.45, 8.4, 14.21], [10.19, 7.29, 16.29], [12.45, 6.17, 18.2], [10.19, 5.05, 20.18], [12.45, 8.45, 22.1], [10.19, 7.33, 24.1], [12.45, 6.21, 25.99], [1.13, 0.56, 2.76], [3.4, 3.96, 3.56], [3.4, 1.71, 4.76], [1.13, 0.56, 5.44], [1.13, 2.84, 6.73], [3.4, 1.7, 7.41], [3.4, 3.97, 8.7], [1.11, 2.84, 9.38], [1.23, 0.58, 10.62], [3.4, 3.98, 11.37], [3.4, 1.74, 12.78], [1.19, 0.39, 14.97], [3.4, 1.71, 15.38], [3.4, 3.9, 16.83], [1.13, 0.53, 17.54], [1.13, 2.77, 18.81], [3.4, 3.93, 19.49], [3.4, 1.66, 20.78], [1.13, 2.81, 21.47], [1.13, 0.54, 22.76], [3.4, 1.69, 23.44], [3.4, 3.95, 24.64], [1.13, 0.55, 25.44], [5.66, 0.56, 2.76], [7.92, 3.96, 3.57], [7.92, 1.71, 4.76], [5.66, 0.56, 5.44], [5.66, 2.84, 6.73], [7.92, 1.7, 7.44], [7.92, 3.99, 8.75], [5.68, 2.84, 9.38], [5.56, 0.58, 10.62], [7.92, 3.91, 11.46], [9.23, 0.88, 12.76], [6.61, 0.87, 12.76], [5.6, 0.39, 14.97], [7.92, 1.71, 15.43], [7.92, 3.91, 16.82], [5.66, 0.53, 17.54], [5.66, 2.77, 18.81], [7.92, 3.93, 19.49], [7.92, 1.66, 20.78], [5.66, 2.81, 21.47], [5.66, 0.54, 22.76], [7.92, 1.69, 23.44], [7.92, 3.95, 24.64], [5.66, 0.55, 25.44], [5.66, 5.08, 2.76], [7.92, 8.48, 3.57], [7.92, 6.23, 4.76], [5.66, 5.08, 5.43], [5.66, 7.36, 6.73], [7.92, 6.22, 7.43], [7.92, 8.5, 8.74], [5.67, 7.35, 9.39], [5.66, 5.12, 10.58], [7.92, 8.52, 11.54], [7.92, 6.31, 12.78], [5.68, 5.03, 12.98], [5.67, 4.96, 15.23], [7.92, 6.24, 15.42], [7.92, 8.44, 16.81], [5.66, 5.04, 17.63], [5.66, 7.31, 18.82], [7.92, 8.45, 19.48], [7.92, 6.18, 20.78], [5.66, 7.33, 21.48], [5.66, 5.05, 22.77], [7.92, 6.2, 23.44], [7.92, 8.46, 24.64], [5.66, 5.07, 25.44], [10.19, 5.08, 2.76], [12.45, 8.48, 3.56], [12.45, 6.23, 4.76], [10.18, 5.08, 5.43], [10.18, 7.36, 6.73], [12.45, 6.22, 7.41], [12.45, 8.5, 8.7], [10.18, 7.35, 9.39], [10.18, 5.12, 10.58], [12.45, 8.38, 11.26], [12.45, 6.28, 12.79], [10.17, 5.03, 12.98], [10.18, 4.96, 15.23], [12.45, 6.22, 15.48], [12.45, 8.45, 16.82], [10.19, 5.04, 17.63], [10.19, 7.31, 18.82], [12.45, 8.45, 19.48], [12.45, 6.18, 20.79], [10.19, 7.33, 21.48], [10.19, 5.05, 22.77], [12.45, 6.2, 23.44], [12.45, 8.46, 24.64], [10.19, 5.07, 25.44]]}, "run_times": ["search for forms and paths on the learned potential PET-MAD, 2 runs (167 atoms): 3,140 to 8,824 s each on 16 vCPUs (AMD EPYC).", "r²SCAN relaxations of forms, paths and saddles in the DFT code, 58 runs (80 to 167 atoms): 96 to 8,462 s each on 8 vCPUs (AMD EPYC, Intel Xeon).", "search for forms and paths on the learned potential PET-MAD, 17 runs (80 to 167 atoms): 2 to 3,609 s each on 8 vCPUs (AMD EPYC, Intel Xeon).", "r²SCAN single point, with a search for lower electronic states, in the DFT code, 16 runs (167 atoms): 39 to 61 s each on one H100.", "PBEsol stresses of the perfect crystal, for its lattice, in the DFT code (3 atoms): 20 s on 16 vCPUs (AMD EPYC).", "PBEsol single point, with a search for lower electronic states, in the DFT code, 6 runs (167 atoms): 20 to 24 s each on one H100.", "RPBE stresses of the perfect crystal, for its lattice, in the DFT code (3 atoms): 19 s on 16 vCPUs (AMD EPYC).", "RPBE single point, with a search for lower electronic states, in the DFT code, 6 runs (167 atoms): 21 to 25 s each on one H100.", "r²SCAN single point, with a search for lower electronic states, in the DFT code (168 atoms): 41 s on one H200.", "PBEsol single point, with a search for lower electronic states, in the DFT code (168 atoms): 19 s on one H200.", "RPBE single point, with a search for lower electronic states, in the DFT code (168 atoms): 21 s on one H200.", "r²SCAN single point, with a search for lower electronic states, in the DFT code, 9 runs (80 to 81 atoms): 217 to 334 s each on 8 vCPUs (AMD EPYC).", "PBEsol single point, with a search for lower electronic states, in the DFT code, 3 runs (80 to 81 atoms): 78 to 102 s each on 8 vCPUs (AMD EPYC).", "RPBE single point, with a search for lower electronic states, in the DFT code, 3 runs (80 to 81 atoms): 79 to 99 s each on 8 vCPUs (AMD EPYC)."]}